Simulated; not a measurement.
{"material": "R-3m Sr₂NI(0001) on I4₁/a SrWO₄(112)", "family": "junctions of semiconductors and insulators", "design": {"substrate": "SrWO4", "film": "Sr2NI", "fit": 1}, "method": "One abrupt interface between two stoichiometric slabs in vacuum, at 0 K, with the film strained to the substrate. Indices are on the axes of each space group's standard setting. Each crystal was relaxed beforehand in r²SCAN+rVV10 in VASP. The learned potential PET-MAD ranked its faces and endings, and with D3 chose the arrangement, and but for magnetic metals and some other magnets set the film's thinning and inner displacements and each slab's far face, which DFT holds as they are. r²SCAN+rVV10 in our DFT code (PAW, 480 eV, dipole correction) relaxed up to 6 Å on each side of the interface, and the same atoms of each slab alone, for up to three pairs of endings. The values are those of the pair with the highest work of separation less the cost of its two cuts, which is the potential's less what the bare slabs gain in DFT. Band edges are those of the unstrained bulk crystals in HSE06, plus any spin–orbit shift from r²SCAN in VASP, lined up by the atoms' potentials in each slab's middle, and followed to the interface along any field there.", "check_against_measurements": {"summary": "The valence offsets were compared with published measurements on 103 pairs, whatever face was measured, and the conduction offsets on 40, many of them derived from measured gaps. They were 0.91 and 0.93 eV off (root mean square). Half of the valence offsets were within 0.38 eV, but 19 missed by over 1 eV, and the worst by 3.9 eV. Sorted afterwards, those with a face that is said to be made neutral by a partly filled plane, or with a warning of a field, did no better than predicting no change, and those with a gap of over 6 eV were about 1.2 eV off. The work and the dipole are unchecked. About a fifth of the library was added after this comparison: most of its magnets, ordered alloys and semimetals, every crystal of over 24 atoms, and those with Pr, Nd or a noble gas.", "properties": {"valence offset": {"bar": "missed, with a mean error in a change of 0.92 eV, against a bar of 0.35 and 1.76 for predicting no change", "least_change_taken_as_resolved": "0.95 eV"}, "conduction offset": {"bar": "missed, with a mean error in a change of 0.70 eV, against a bar of 0.35 and 1.42 for predicting no change", "least_change_taken_as_resolved": "0.95 eV"}}}, "known_limit": "Our DFT code often warns that a k-mesh, which is shifted off Γ, lacks the crystal's symmetry. For 107 bulk crystals with that warning, the HSE06 gaps were within 0.1 eV of VASP's. Its effect on the slabs is untested.", "warnings": ["Nothing tests how far the two crystals would react in time, or whether this interface could be grown. Other faces, endings or oxygen contents can give very different values."], "caution": "Some of these results are doubtful; see the notes after them.", "substrate": {"formula": "SrWO4", "space_group": "I4_1/a", "lattice_lengths_A": [5.406, 5.406, 11.843], "face": "(112)", "cells_in_the_ending": 1, "outer_planes_before_relaxing": "O, O₂ at 1.0 Å, Sr₂W₂O at 1.7 Å, O at 2.0 Å (the cut goes through a plane of O₂, and leaves it partly filled, with O)", "on_the_relaxed_bare_face": "each element's outermost atom lies at a depth of 0.0 Å for O, 1.7 Å for W and 1.7 Å for Sr", "hse06_gap_eV": 5.95, "r2scan_rvv10_gap_without_spin_orbit_coupling_eV": 4.91, "spin_orbit_coupling_included": true, "bare_ionisation_energy_eV": 8.37, "bare_electron_affinity_eV": 2.42}, "film": {"formula": "Sr2NI", "space_group": "R-3m", "lattice_lengths_A": [4.003, 4.003, 23.135], "face": "(0001)", "cells_in_the_ending": 2, "outer_planes_before_relaxing": "I, Sr₂ at 2.5 Å", "on_the_relaxed_bare_face": "each element's outermost atom lies at a depth of 0.0 Å for I, 2.4 Å for Sr and 3.7 Å for N", "note": "The lattice lengths are the unstrained crystal's, and the bare levels the strained film's.", "hse06_gap_eV": 2.8, "r2scan_rvv10_gap_without_spin_orbit_coupling_eV": 2.2, "spin_orbit_coupling_included": true, "bare_ionisation_energy_eV": 5.92, "bare_electron_affinity_eV": 3.12}, "fit": "4 cells of Sr₂NI(0001) on 1 of SrWO₄(112), with [1-100] along [11-1], in 53.9 Å² and 120 atoms; the film is strained by +1.7% and −4.5% in the plane and +0.9% along its normal", "values": {"valence_offset_eV": 2.21, "conduction_offset_eV": -0.94, "work_of_separation_J_per_m2": 0.24, "shortest_distance_across_A": 3.34, "interface_dipole_eV": -0.24, "alignment": "straddling (type I), with the lower conduction edge in Sr₂NI and the higher valence edge in Sr₂NI"}, "standard_errors": {}, "definitions": {"valence_offset_eV": "The film's valence edge less the substrate's.", "conduction_offset_eV": "The film's conduction edge less the substrate's.", "work_of_separation_J_per_m2": "The energy to part the interface into two relaxed slabs, with the film still strained.", "shortest_distance_across_A": "The shortest distance between an atom of the substrate and one of the film.", "interface_dipole_eV": "How far joining raises the film's levels against the substrate's, from where a common vacuum level puts them."}, "search": ["the learned potential PET-MAD, with D3's dispersion, relaxed 32 placings, and has a work of separation of 0.25 J/m² for this one", "SrWO₄ ends, before relaxing and in one cell of its face, in O, O₂ at 1.0 Å, Sr₂W₂O at 1.7 Å, O at 2.0 Å (the cut goes through a plane of O₂, and leaves it partly filled, with O)", "Sr₂NI(0001) is made neutral by a partly filled outer plane, and ends, before relaxing and in 2 cells of its face, in I, Sr₂ at 2.5 Å"], "other_endings": [], "bonding": "shortest distance across 3.34 Å (I–O, the film's atom first); contacts within 1.17 times their covalent radii and 0.7 Å of both atoms' shortest: I–Sr 1.9 per nm² at 3.44 Å", "structure": {"cell_A": [[7.048, 0.0, 0.0], [0.0, 7.646, 0.0], [0.0, 0.0, 57.6]], "symbols": "O O O O Sr Sr W W O O O O O O O O Sr Sr W W O O O O O O O O Sr Sr W W O O O O O O O O Sr Sr W W O O O O O O O O Sr Sr W W O O O O O O O O Sr Sr W W O O O O I Sr Sr N N Sr Sr I I Sr Sr N N Sr Sr I I Sr Sr N N Sr Sr I I Sr Sr N N Sr Sr I I Sr Sr N N Sr Sr I I Sr Sr N N Sr Sr I", "substrate_atoms": 72, "positions_from_the_learned_potential_A": [[0.41, 5.95, 6.74], [4.27, 6.24, 7.62], [2.09, 0.45, 7.83], [4.72, 1.53, 8.05], [0.13, 1.77, 8.54], [3.83, 3.92, 8.49], [0.21, 5.67, 8.42], [3.71, 0.07, 8.41], [6.27, 4.15, 8.57], [1.82, 5.26, 9.12], [6.58, 7.14, 9.24], [2.3, 2.36, 9.89], [3.68, 7.38, 10.19], [6.41, 2.35, 10.83], [4.21, 4.21, 10.96], [6.83, 5.24, 11.41], [2.28, 5.76, 11.62], [5.79, 7.62, 11.64], [2.29, 1.93, 11.63], [5.8, 3.81, 11.66], [1.26, 0.49, 11.85], [3.9, 1.6, 12.32], [1.64, 3.36, 12.48], [4.4, 6.08, 13.11], [5.76, 3.47, 13.41], [1.47, 6.2, 14.03], [6.26, 0.35, 14.18], [1.85, 1.45, 14.62], [4.35, 1.91, 14.86], [0.83, 3.82, 14.86], [4.35, 5.73, 14.86], [0.83, 0.0, 14.86], [3.33, 4.28, 15.11], [5.97, 5.38, 15.55], [3.71, 7.18, 15.69], [6.47, 2.26, 16.32], [0.78, 7.3, 16.62], [3.54, 2.37, 17.25], [1.28, 4.17, 17.39], [3.92, 5.27, 17.83], [6.43, 5.73, 18.08], [2.9, 0.0, 18.08], [6.43, 1.91, 18.08], [2.9, 3.82, 18.08], [5.4, 0.46, 18.32], [0.99, 1.56, 18.76], [5.78, 3.36, 18.91], [1.5, 6.08, 19.53], [2.86, 3.47, 19.83], [5.61, 6.2, 20.47], [3.34, 0.3, 20.62], [5.98, 1.43, 21.11], [1.45, 1.95, 21.3], [4.99, 3.81, 21.34], [1.45, 5.74, 21.28], [4.95, 7.63, 21.31], [0.42, 4.32, 21.54], [3.04, 5.33, 21.99], [0.85, 7.19, 22.12], [3.57, 2.19, 22.7], [4.94, 7.2, 23.05], [0.64, 2.44, 23.75], [5.44, 4.3, 23.96], [0.94, 5.39, 24.52], [3.39, 5.66, 24.46], [0.05, 0.13, 24.37], [3.54, 1.85, 24.47], [7.03, 3.86, 24.68], [2.53, 0.4, 24.81], [5.18, 1.51, 25.04], [2.93, 3.32, 25.24], [6.87, 3.53, 26.38], [3.45, 5.53, 50.86], [1.25, 5.53, 48.43], [4.67, 7.44, 48.49], [2.34, 7.44, 47.08], [5.92, 5.53, 47.16], [7.03, 7.44, 45.82], [3.52, 5.53, 45.78], [4.76, 7.44, 43.26], [1.24, 5.53, 43.26], [2.43, 7.44, 40.7], [5.96, 5.53, 40.7], [3.59, 5.53, 39.37], [0.06, 7.44, 39.37], [1.21, 5.53, 38.04], [4.74, 7.44, 38.04], [5.94, 5.53, 35.48], [2.41, 7.44, 35.48], [3.66, 5.52, 32.95], [0.13, 7.44, 32.92], [4.83, 3.63, 31.65], [1.24, 5.52, 31.57], [2.47, 3.62, 30.24], [5.93, 5.52, 30.29], [3.73, 5.53, 27.87], [3.45, 1.71, 50.86], [1.25, 1.71, 48.43], [4.67, 3.62, 48.49], [2.34, 3.62, 47.08], [5.92, 1.71, 47.16], [7.03, 3.62, 45.82], [3.52, 1.71, 45.78], [4.76, 3.62, 43.26], [1.24, 1.71, 43.26], [2.43, 3.62, 40.7], [5.96, 1.71, 40.7], [3.59, 1.71, 39.37], [0.06, 3.62, 39.37], [1.21, 1.71, 38.04], [4.74, 3.62, 38.04], [5.94, 1.71, 35.48], [2.41, 3.62, 35.48], [3.65, 1.71, 32.94], [0.14, 3.62, 32.92], [4.84, 7.43, 31.66], [1.26, 1.71, 31.6], [2.5, 7.43, 30.28], [5.94, 1.71, 30.3], [3.7, 1.68, 28.03]], "relaxed_positions_A": [[0.41, 5.95, 6.74], [4.27, 6.24, 7.62], [2.09, 0.45, 7.83], [4.72, 1.53, 8.05], [0.13, 1.77, 8.54], [3.83, 3.92, 8.49], [0.21, 5.67, 8.42], [3.71, 0.07, 8.41], [6.27, 4.15, 8.57], [1.82, 5.26, 9.12], [6.58, 7.14, 9.24], [2.3, 2.36, 9.89], [3.68, 7.38, 10.19], [6.41, 2.35, 10.83], [4.21, 4.21, 10.96], [6.83, 5.24, 11.41], [2.28, 5.76, 11.62], [5.79, 7.62, 11.64], [2.29, 1.93, 11.63], [5.8, 3.81, 11.66], [1.26, 0.49, 11.85], [3.9, 1.6, 12.32], [1.64, 3.36, 12.48], [4.4, 6.08, 13.11], [5.76, 3.47, 13.41], [1.47, 6.2, 14.03], [6.26, 0.35, 14.18], [1.85, 1.45, 14.62], [4.35, 1.91, 14.86], [0.83, 3.82, 14.86], [4.35, 5.73, 14.86], [0.83, 0.0, 14.86], [3.33, 4.28, 15.11], [5.97, 5.38, 15.55], [3.71, 7.18, 15.69], [6.47, 2.26, 16.32], [0.78, 7.3, 16.62], [3.54, 2.37, 17.25], [1.28, 4.17, 17.39], [3.92, 5.27, 17.83], [6.43, 5.73, 18.08], [2.9, 0.0, 18.08], [6.43, 1.91, 18.08], [2.9, 3.82, 18.08], [5.4, 0.46, 18.32], [0.99, 1.56, 18.76], [5.78, 3.36, 18.91], [1.5, 6.08, 19.53], [2.86, 3.47, 19.83], [5.61, 6.2, 20.46], [3.33, 0.3, 20.61], [5.98, 1.43, 21.08], [1.45, 1.94, 21.29], [4.99, 3.81, 21.33], [1.45, 5.74, 21.28], [4.95, 7.63, 21.3], [0.42, 4.31, 21.54], [3.05, 5.34, 21.99], [0.84, 7.19, 22.12], [3.58, 2.17, 22.67], [4.93, 7.21, 23.04], [0.64, 2.42, 23.71], [5.45, 4.3, 23.94], [0.96, 5.38, 24.45], [3.41, 5.65, 24.46], [0.05, 0.12, 24.38], [3.55, 1.85, 24.45], [7.05, 3.85, 24.62], [2.53, 0.4, 24.79], [5.19, 1.52, 25.03], [2.92, 3.31, 25.2], [6.91, 3.54, 26.32], [3.45, 5.53, 50.91], [1.25, 5.53, 48.48], [4.66, 7.44, 48.54], [2.34, 7.44, 47.13], [5.92, 5.53, 47.21], [7.03, 7.44, 45.87], [3.52, 5.53, 45.83], [4.76, 7.44, 43.31], [1.23, 5.53, 43.31], [2.43, 7.44, 40.75], [5.95, 5.53, 40.75], [3.58, 5.53, 39.42], [0.06, 7.44, 39.42], [1.21, 5.53, 38.09], [4.73, 7.44, 38.09], [5.93, 5.53, 35.53], [2.41, 7.44, 35.53], [3.66, 5.53, 32.99], [0.14, 7.44, 32.96], [4.83, 3.63, 31.68], [1.26, 5.53, 31.62], [2.47, 3.63, 30.29], [5.93, 5.52, 30.35], [3.78, 5.54, 27.88], [3.45, 1.71, 50.91], [1.25, 1.71, 48.48], [4.66, 3.62, 48.54], [2.34, 3.62, 47.13], [5.92, 1.71, 47.21], [7.03, 3.62, 45.87], [3.52, 1.71, 45.83], [4.76, 3.62, 43.31], [1.23, 1.71, 43.31], [2.43, 3.62, 40.75], [5.95, 1.71, 40.75], [3.58, 1.71, 39.42], [0.06, 3.62, 39.42], [1.21, 1.71, 38.09], [4.73, 3.62, 38.09], [5.93, 1.71, 35.53], [2.41, 3.62, 35.53], [3.65, 1.71, 32.98], [0.14, 3.62, 32.97], [4.83, 7.43, 31.69], [1.27, 1.71, 31.64], [2.5, 7.43, 30.33], [5.93, 1.72, 30.34], [3.66, 1.7, 28.03]], "largest_force_eV_per_A": 0.066}, "notes_on_the_results": {"warnings": ["SrWO₄'s bare levels, and so the dipole, are those of its partly filled plane, and may be far from a real surface's. So may the line-up, where the crystals hardly bond.", "Sr₂NI's bare levels, and so the dipole, are those of its partly filled plane, and may be far from a real surface's. So may the line-up, where the crystals hardly bond."]}, "run_times": ["structure search with the learned potential PET-MAD and D3 (120 atoms): 324 s on 16 vCPUs (AMD EPYC).", "r²SCAN+rVV10 potentials and edges of a bulk crystal in our DFT code, 2 runs (4 to 12 atoms): 5 to 6 s each on 16 vCPUs (AMD EPYC).", "HSE06 band edges of a bulk crystal in our DFT code, 2 runs (4 to 12 atoms): 7 to 15 s each on 16 vCPUs (AMD EPYC, Intel Xeon).", "r²SCAN+rVV10 relaxation of a slab in our DFT code, 3 runs (48 to 120 atoms): 35 to 320 s each on 16 vCPUs (Intel Xeon).", "r²SCAN+rVV10 single point of a slab in our DFT code, 3 runs (48 to 120 atoms): 42 to 233 s each on 16 vCPUs (Intel Xeon)."]}